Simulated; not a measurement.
{"series": "Thermal ALD from Ti(CH3CH(CH3)O)4 and SiH4", "what_changes": "the film or its face", "about": "These values are gathered from the members' own records, and the series may have further members that aren't given here. A pair of members is compared in the methods that have both. The methods disagree on it if two put it in opposite orders, each by more than any stated margin, and it's otherwise too close to tell if one is within that margin. Signs are counted likewise. A percentage is null where the mean size is within the margin. Agreement between methods doesn't show that they're right.", "quantities": [{"quantity": "the lowest temperature at which the precursor by itself goes on depositing its metal, or a carbide, nitride, oxide or phosphide of it, in K", "methods_and_checks": ["Our own mean-field simulations of thermal ALD on one face of the film, every 25 °C from 50 to 650 °C, with rate constants from plane-wave DFT: rev-vdW-DF2's structures and vibrations, and each functional's single points. Doses are 10 Pa of the precursor for 2 s and 100 Pa of each co-reactant for 10 s. optB88-vdW is close kin to rev-vdW-DF2, and RPBE has no dispersion, which can give a molecule a false barrier to landing. The model has only the film's own surface and buries free carbon only where a quantity says so, so it can miss the decomposition that ends a real window. It assumes that by-products never return, so that an uphill cycle can run, that a dose of Si or B limits itself, and that just one layer of a compound film can react in a cycle, and mixes freely. It also assumes that H and a co-reactant's own species don't crowd the precursor's, though in DFT's layers they do. Many windows rest on that, so a note gives rev-vdW-DF2's value with shared crowding where it differs. Each cycle has its own list of steps, whose choice can change a carbon-bearing precursor's growth hundreds of times, and decide whether there is any. A full layer can jam, since a step's products need their whole size in it, which can give a false lack of growth. Growth can be very sensitive to those sizes: making one residue 7% smaller cut one cycle's a hundredfold, and giving fragments that differ only in H their own sizes, in place of one, moved some onsets by over 200 K, in several functionals alike. Growth counts as the film's where it's near its composition, the precursor doesn't go on depositing with its residues, and no one foreign solid stays favoured, with over one atom a nm² of its foreign elements on the face, through all the doses (in unlimited growth, the precursor's) of the last cycle, or of most of the last ones where they swing. One usually is after some dose, so a real film may be impure. Growth doesn't count as self-limited where a longer dose of the precursor, or of a co-reactant with Al or Zn, was found to raise the deposit steeply, to several layers. All four functionals put every checked deposition from a halide, a carbonyl or RuO4 too far uphill, by about half of its enthalpy's mean size, so a lack of growth, or etching, may be false even where they agree. This model missed our pass mark against published processes (70% of each outcome right, and temperatures within 50 K, better than guessing their median and 75% in order). So did an earlier version, whose cases guided its changes. It ran at its own doses, on flat faces, and is fitted to no case, but wasn't built blind to any. Growth counted, self-limited or not, at any temperature that the paper tried, unless one foreign solid stayed favoured. The figures are rev-vdW-DF2's. Its new cases are too few for a pass. Of 6 processes that grew the metal, it grew it in 3, but all of those are just old cases with one more dose. In 6 that grew an oxide or a nitride, it grew no metal, but nothing else either. For 7 precursors, its temperatures of decomposition were a mean 219 K from the published ones (42% of the absolute temperature; +162 K with its sign), or 120 K (23%; +40 K) if their carbon can become graphite, against 85 K for guessing their median. Many of the published ones are only upper bounds, and one is disputed. On the old cases, which are no test of the changes, it grew the metal in 19 of the 24 that did (RPBE in 4, and rev-vdW-DF2 in 2 if every adsorbate crowds every other), and wrongly in 3 of the 11 that didn't. It was off by 78 K (16%; +58 K) in 18 lowest reported temperatures of growth, against 47 K for guessing, and by 267 K (50%; +255 K) in 8 of decomposition, or 126 K (24%; +37 K) with graphite, against 86 K. Temperatures outside 50 to 650 °C count as those ends, and without graphite 9 of the 15 precursors didn't decompose below 650 °C. Most of the processes that grew the metal burn the ligands of Ru, Rh or Ir, and none confirms the model's growth from a chloride, or of a silicide or an aluminide. The model also missed our pass mark on published processes for Co, Cu, Ni, Pt, W and four nitrides, with no silicide or aluminide among them. They were listed beforehand, but the model was then changed after runs on closely related cycles, and a few weren't calculated. In rev-vdW-DF2 it grew the metal in 13 of 15 that did (7 if every adsorbate crowds every other, and 4 in RPBE), though two of those were only a Cu precursor's own decomposition. The count stayed at 13 until more of nitrogen's steps were added, which made it 14, but that came after these results had been seen, so the gain is no test. It grew the metal in just 2 of 12 more that had been set aside as poorer tests. It grew a conducting nitride in 2 of 10 that did, and only from 450 °C. Of 28 that gave an oxide, another nitride or nothing, it wrongly grew the conductor in 11 (4 with that crowding), and nothing in 14. With O₂ or O₃ as the only co-reactant, all 12 processes of Co, Cu, Ni and W really gave oxides, but it gave the metal in 7. It was off by a mean 122 K (23% of the absolute temperature; +89 K with its sign) in 11 lowest reported temperatures of growth, most of all on the nitrides, against 79 K for guessing their median. In 11 temperatures of decomposition, many only bounds and none on Cu or Ni, it was off by 264 K (51%; +264 K), or 135 K (26%; +84 K) with graphite, against 66 K. Those figures count as 650 °C the 2 that didn't grow below that, and the 7 that didn't decompose (1 with graphite)."], "members": [{"member": "C49-TiSi₂(021)", "note": "No temperature can be given in RPBE. With shared crowding, 648 K. Any metal from the precursor by itself grows at this compound face's rates, though it would soon cover the face, so such growth may be false. The precursor's carbon has no sink in the model's main runs, so any that stays shuts the face, and limits the growth by assumption. A lack of deposition by the precursor alone, or a window's upper end, is therefore no sign that it's stable. In the other limit, if its carbon can also become graphite with no barrier, which may be too easy, the precursor alone first goes on depositing at 200 °C in rev-vdW-DF2. Only bare C atoms and chains become graphite, so any other fragments can jam the face, and delay that by over 100 K.", "rev-vdW-DF2": 598.0, "r²SCAN+rVV10": 648.0, "optB88-vdW": 698.0}, {"member": "C54-TiSi₂(111)", "note": "No temperature can be given in rev-vdW-DF2, r²SCAN+rVV10, optB88-vdW and RPBE. The precursor's carbon has no sink in the model's main runs, so any that stays shuts the face, and limits the growth by assumption. A lack of deposition by the precursor alone, or a window's upper end, is therefore no sign that it's stable. In the other limit, if its carbon can also become graphite with no barrier, which may be too easy, the precursor alone first goes on depositing at 650 °C in rev-vdW-DF2. Only bare C atoms and chains become graphite, so any other fragments can jam the face, and delay that by over 100 K. Near or below the simulated amounts of O*, DFT's layers rebuild the face or react, so their saturation is unsure, and a real face may go on reacting."}, {"member": "C54-TiSi₂(131)", "note": "No temperature can be given in rev-vdW-DF2 and r²SCAN+rVV10. With shared crowding, 823 K. Any metal from the precursor by itself grows at this compound face's rates, though it would soon cover the face, so such growth may be false. The precursor's carbon has no sink in the model's main runs, so any that stays shuts the face, and limits the growth by assumption. A lack of deposition by the precursor alone, or a window's upper end, is therefore no sign that it's stable. In the other limit, if its carbon can also become graphite with no barrier, which may be too easy, the precursor alone first goes on depositing at 300 °C in rev-vdW-DF2. Only bare C atoms and chains become graphite, so any other fragments can jam the face, and delay that by over 100 K.", "optB88-vdW": 898.0, "RPBE": 573.0}, {"member": "Ti₅Si₃(0001)", "note": "No temperature can be given in rev-vdW-DF2, r²SCAN+rVV10, optB88-vdW and RPBE. The precursor's carbon has no sink in the model's main runs, so any that stays shuts the face, and limits the growth by assumption. A lack of deposition by the precursor alone, or a window's upper end, is therefore no sign that it's stable. In the other limit, if its carbon can also become graphite with no barrier, which may be too easy, the precursor alone still stops up to 650 °C in rev-vdW-DF2. Other residues, or fragments that don't reach bare C, can still shut the face, so that is no sign of stability either."}]}, {"quantity": "the lowest temperature at which one dose of the precursor by itself leaves a C atom a nm² in broken ligands, in K", "methods_and_checks": ["Our own mean-field simulations of thermal ALD on one face of the film, every 25 °C from 50 to 650 °C, with rate constants from plane-wave DFT: rev-vdW-DF2's structures and vibrations, and each functional's single points. Doses are 10 Pa of the precursor for 2 s and 100 Pa of each co-reactant for 10 s. optB88-vdW is close kin to rev-vdW-DF2, and RPBE has no dispersion, which can give a molecule a false barrier to landing. The model has only the film's own surface and buries free carbon only where a quantity says so, so it can miss the decomposition that ends a real window. It assumes that by-products never return, so that an uphill cycle can run, that a dose of Si or B limits itself, and that just one layer of a compound film can react in a cycle, and mixes freely. It also assumes that H and a co-reactant's own species don't crowd the precursor's, though in DFT's layers they do. Many windows rest on that, so a note gives rev-vdW-DF2's value with shared crowding where it differs. Each cycle has its own list of steps, whose choice can change a carbon-bearing precursor's growth hundreds of times, and decide whether there is any. A full layer can jam, since a step's products need their whole size in it, which can give a false lack of growth. Growth can be very sensitive to those sizes: making one residue 7% smaller cut one cycle's a hundredfold, and giving fragments that differ only in H their own sizes, in place of one, moved some onsets by over 200 K, in several functionals alike. Growth counts as the film's where it's near its composition, the precursor doesn't go on depositing with its residues, and no one foreign solid stays favoured, with over one atom a nm² of its foreign elements on the face, through all the doses (in unlimited growth, the precursor's) of the last cycle, or of most of the last ones where they swing. One usually is after some dose, so a real film may be impure. Growth doesn't count as self-limited where a longer dose of the precursor, or of a co-reactant with Al or Zn, was found to raise the deposit steeply, to several layers. All four functionals put every checked deposition from a halide, a carbonyl or RuO4 too far uphill, by about half of its enthalpy's mean size, so a lack of growth, or etching, may be false even where they agree. This model missed our pass mark against published processes (70% of each outcome right, and temperatures within 50 K, better than guessing their median and 75% in order). So did an earlier version, whose cases guided its changes. It ran at its own doses, on flat faces, and is fitted to no case, but wasn't built blind to any. Growth counted, self-limited or not, at any temperature that the paper tried, unless one foreign solid stayed favoured. The figures are rev-vdW-DF2's. Its new cases are too few for a pass. Of 6 processes that grew the metal, it grew it in 3, but all of those are just old cases with one more dose. In 6 that grew an oxide or a nitride, it grew no metal, but nothing else either. For 7 precursors, its temperatures of decomposition were a mean 219 K from the published ones (42% of the absolute temperature; +162 K with its sign), or 120 K (23%; +40 K) if their carbon can become graphite, against 85 K for guessing their median. Many of the published ones are only upper bounds, and one is disputed. On the old cases, which are no test of the changes, it grew the metal in 19 of the 24 that did (RPBE in 4, and rev-vdW-DF2 in 2 if every adsorbate crowds every other), and wrongly in 3 of the 11 that didn't. It was off by 78 K (16%; +58 K) in 18 lowest reported temperatures of growth, against 47 K for guessing, and by 267 K (50%; +255 K) in 8 of decomposition, or 126 K (24%; +37 K) with graphite, against 86 K. Temperatures outside 50 to 650 °C count as those ends, and without graphite 9 of the 15 precursors didn't decompose below 650 °C. Most of the processes that grew the metal burn the ligands of Ru, Rh or Ir, and none confirms the model's growth from a chloride, or of a silicide or an aluminide. The model also missed our pass mark on published processes for Co, Cu, Ni, Pt, W and four nitrides, with no silicide or aluminide among them. They were listed beforehand, but the model was then changed after runs on closely related cycles, and a few weren't calculated. In rev-vdW-DF2 it grew the metal in 13 of 15 that did (7 if every adsorbate crowds every other, and 4 in RPBE), though two of those were only a Cu precursor's own decomposition. The count stayed at 13 until more of nitrogen's steps were added, which made it 14, but that came after these results had been seen, so the gain is no test. It grew the metal in just 2 of 12 more that had been set aside as poorer tests. It grew a conducting nitride in 2 of 10 that did, and only from 450 °C. Of 28 that gave an oxide, another nitride or nothing, it wrongly grew the conductor in 11 (4 with that crowding), and nothing in 14. With O₂ or O₃ as the only co-reactant, all 12 processes of Co, Cu, Ni and W really gave oxides, but it gave the metal in 7. It was off by a mean 122 K (23% of the absolute temperature; +89 K with its sign) in 11 lowest reported temperatures of growth, most of all on the nitrides, against 79 K for guessing their median. In 11 temperatures of decomposition, many only bounds and none on Cu or Ni, it was off by 264 K (51%; +264 K), or 135 K (26%; +84 K) with graphite, against 66 K. Those figures count as 650 °C the 2 that didn't grow below that, and the 7 that didn't decompose (1 with graphite)."], "members": [{"member": "C49-TiSi₂(021)", "note": "None up to 923 K in RPBE. Any metal from the precursor by itself grows at this compound face's rates, though it would soon cover the face, so such growth may be false. The precursor's carbon has no sink in the model's main runs, so any that stays shuts the face, and limits the growth by assumption. A lack of deposition by the precursor alone, or a window's upper end, is therefore no sign that it's stable. In the other limit, if its carbon can also become graphite with no barrier, which may be too easy, the precursor alone first goes on depositing at 200 °C in rev-vdW-DF2. Only bare C atoms and chains become graphite, so any other fragments can jam the face, and delay that by over 100 K.", "rev-vdW-DF2": 398.0, "r²SCAN+rVV10": 448.0, "optB88-vdW": 448.0}, {"member": "C54-TiSi₂(111)", "note": "None up to 923 K in RPBE. With shared crowding, 398 K. The precursor's carbon has no sink in the model's main runs, so any that stays shuts the face, and limits the growth by assumption. A lack of deposition by the precursor alone, or a window's upper end, is therefore no sign that it's stable. In the other limit, if its carbon can also become graphite with no barrier, which may be too easy, the precursor alone first goes on depositing at 650 °C in rev-vdW-DF2. Only bare C atoms and chains become graphite, so any other fragments can jam the face, and delay that by over 100 K. Near or below the simulated amounts of O*, DFT's layers rebuild the face or react, so their saturation is unsure, and a real face may go on reacting.", "rev-vdW-DF2": 373.0, "r²SCAN+rVV10": 398.0, "optB88-vdW": 398.0}, {"member": "C54-TiSi₂(131)", "note": "Perhaps lower in rev-vdW-DF2, r²SCAN+rVV10 and optB88-vdW. With shared crowding, 498 K. Any metal from the precursor by itself grows at this compound face's rates, though it would soon cover the face, so such growth may be false. The precursor's carbon has no sink in the model's main runs, so any that stays shuts the face, and limits the growth by assumption. A lack of deposition by the precursor alone, or a window's upper end, is therefore no sign that it's stable. In the other limit, if its carbon can also become graphite with no barrier, which may be too easy, the precursor alone first goes on depositing at 300 °C in rev-vdW-DF2. Only bare C atoms and chains become graphite, so any other fragments can jam the face, and delay that by over 100 K.", "rev-vdW-DF2": 323.0, "r²SCAN+rVV10": 323.0, "optB88-vdW": 323.0, "RPBE": 648.0}, {"member": "Ti₅Si₃(0001)", "note": "None up to 923 K in RPBE. Perhaps lower in rev-vdW-DF2, r²SCAN+rVV10 and optB88-vdW. The precursor's carbon has no sink in the model's main runs, so any that stays shuts the face, and limits the growth by assumption. A lack of deposition by the precursor alone, or a window's upper end, is therefore no sign that it's stable. In the other limit, if its carbon can also become graphite with no barrier, which may be too easy, the precursor alone still stops up to 650 °C in rev-vdW-DF2. Other residues, or fragments that don't reach bare C, can still shut the face, so that is no sign of stability either.", "rev-vdW-DF2": 323.0, "r²SCAN+rVV10": 323.0, "optB88-vdW": 323.0}], "agreement": {"margin": 25.0, "all methods but RPBE": {"on_each_member's_sign": {"agree": 4, "disagree": 0}, "on_each_pair's_order": {"agree": 4, "disagree": 0, "too_close_to_tell": 2}}, "all methods": {"on_each_member's_sign": {"agree": 4, "disagree": 0}, "on_each_pair's_order": {"agree": 4, "disagree": 0, "too_close_to_tell": 2}}, "r²SCAN+rVV10 against rev-vdW-DF2": {"on_each_member's_sign": {"agree": 4, "disagree": 0}, "on_each_pair's_order": {"agree": 4, "disagree": 0, "too_close_to_tell": 2}, "mean_difference": 18.8, "mean_absolute_difference_as_percent_of_the_mean_size": 5.3, "mean_absolute_difference_in_changes_between_members_as_percent_of_their_mean_size": 63.6}, "optB88-vdW against rev-vdW-DF2": {"on_each_member's_sign": {"agree": 4, "disagree": 0}, "on_each_pair's_order": {"agree": 4, "disagree": 0, "too_close_to_tell": 2}, "mean_difference": 18.8, "mean_absolute_difference_as_percent_of_the_mean_size": 5.3, "mean_absolute_difference_in_changes_between_members_as_percent_of_their_mean_size": 63.6}}}, {"quantity": "the lowest temperature at which the precursor by itself goes on depositing if its carbon can also become graphite with no barrier, in K", "methods_and_checks": ["Our own mean-field simulations of thermal ALD on one face of the film, every 25 °C from 50 to 650 °C, with rate constants from plane-wave DFT: rev-vdW-DF2's structures and vibrations, and each functional's single points. Doses are 10 Pa of the precursor for 2 s and 100 Pa of each co-reactant for 10 s. optB88-vdW is close kin to rev-vdW-DF2, and RPBE has no dispersion, which can give a molecule a false barrier to landing. The model has only the film's own surface and buries free carbon only where a quantity says so, so it can miss the decomposition that ends a real window. It assumes that by-products never return, so that an uphill cycle can run, that a dose of Si or B limits itself, and that just one layer of a compound film can react in a cycle, and mixes freely. It also assumes that H and a co-reactant's own species don't crowd the precursor's, though in DFT's layers they do. Many windows rest on that, so a note gives rev-vdW-DF2's value with shared crowding where it differs. Each cycle has its own list of steps, whose choice can change a carbon-bearing precursor's growth hundreds of times, and decide whether there is any. A full layer can jam, since a step's products need their whole size in it, which can give a false lack of growth. Growth can be very sensitive to those sizes: making one residue 7% smaller cut one cycle's a hundredfold, and giving fragments that differ only in H their own sizes, in place of one, moved some onsets by over 200 K, in several functionals alike. Growth counts as the film's where it's near its composition, the precursor doesn't go on depositing with its residues, and no one foreign solid stays favoured, with over one atom a nm² of its foreign elements on the face, through all the doses (in unlimited growth, the precursor's) of the last cycle, or of most of the last ones where they swing. One usually is after some dose, so a real film may be impure. Growth doesn't count as self-limited where a longer dose of the precursor, or of a co-reactant with Al or Zn, was found to raise the deposit steeply, to several layers. All four functionals put every checked deposition from a halide, a carbonyl or RuO4 too far uphill, by about half of its enthalpy's mean size, so a lack of growth, or etching, may be false even where they agree. This model missed our pass mark against published processes (70% of each outcome right, and temperatures within 50 K, better than guessing their median and 75% in order). So did an earlier version, whose cases guided its changes. It ran at its own doses, on flat faces, and is fitted to no case, but wasn't built blind to any. Growth counted, self-limited or not, at any temperature that the paper tried, unless one foreign solid stayed favoured. The figures are rev-vdW-DF2's. Its new cases are too few for a pass. Of 6 processes that grew the metal, it grew it in 3, but all of those are just old cases with one more dose. In 6 that grew an oxide or a nitride, it grew no metal, but nothing else either. For 7 precursors, its temperatures of decomposition were a mean 219 K from the published ones (42% of the absolute temperature; +162 K with its sign), or 120 K (23%; +40 K) if their carbon can become graphite, against 85 K for guessing their median. Many of the published ones are only upper bounds, and one is disputed. On the old cases, which are no test of the changes, it grew the metal in 19 of the 24 that did (RPBE in 4, and rev-vdW-DF2 in 2 if every adsorbate crowds every other), and wrongly in 3 of the 11 that didn't. It was off by 78 K (16%; +58 K) in 18 lowest reported temperatures of growth, against 47 K for guessing, and by 267 K (50%; +255 K) in 8 of decomposition, or 126 K (24%; +37 K) with graphite, against 86 K. Temperatures outside 50 to 650 °C count as those ends, and without graphite 9 of the 15 precursors didn't decompose below 650 °C. Most of the processes that grew the metal burn the ligands of Ru, Rh or Ir, and none confirms the model's growth from a chloride, or of a silicide or an aluminide. The model also missed our pass mark on published processes for Co, Cu, Ni, Pt, W and four nitrides, with no silicide or aluminide among them. They were listed beforehand, but the model was then changed after runs on closely related cycles, and a few weren't calculated. In rev-vdW-DF2 it grew the metal in 13 of 15 that did (7 if every adsorbate crowds every other, and 4 in RPBE), though two of those were only a Cu precursor's own decomposition. The count stayed at 13 until more of nitrogen's steps were added, which made it 14, but that came after these results had been seen, so the gain is no test. It grew the metal in just 2 of 12 more that had been set aside as poorer tests. It grew a conducting nitride in 2 of 10 that did, and only from 450 °C. Of 28 that gave an oxide, another nitride or nothing, it wrongly grew the conductor in 11 (4 with that crowding), and nothing in 14. With O₂ or O₃ as the only co-reactant, all 12 processes of Co, Cu, Ni and W really gave oxides, but it gave the metal in 7. It was off by a mean 122 K (23% of the absolute temperature; +89 K with its sign) in 11 lowest reported temperatures of growth, most of all on the nitrides, against 79 K for guessing their median. In 11 temperatures of decomposition, many only bounds and none on Cu or Ni, it was off by 264 K (51%; +264 K), or 135 K (26%; +84 K) with graphite, against 66 K. Those figures count as 650 °C the 2 that didn't grow below that, and the 7 that didn't decompose (1 with graphite)."], "members": [{"member": "C49-TiSi₂(021)", "note": "No temperature can be given in RPBE. With shared crowding, 498 K. Any metal from the precursor by itself grows at this compound face's rates, though it would soon cover the face, so such growth may be false. The precursor's carbon has no sink in the model's main runs, so any that stays shuts the face, and limits the growth by assumption. A lack of deposition by the precursor alone, or a window's upper end, is therefore no sign that it's stable. In the other limit, if its carbon can also become graphite with no barrier, which may be too easy, the precursor alone first goes on depositing at 200 °C in rev-vdW-DF2. Only bare C atoms and chains become graphite, so any other fragments can jam the face, and delay that by over 100 K.", "rev-vdW-DF2": 473.0, "r²SCAN+rVV10": 523.0, "optB88-vdW": 498.0}, {"member": "C54-TiSi₂(111)", "note": "No temperature can be given in r²SCAN+rVV10, optB88-vdW and RPBE. With shared crowding, none. The precursor's carbon has no sink in the model's main runs, so any that stays shuts the face, and limits the growth by assumption. A lack of deposition by the precursor alone, or a window's upper end, is therefore no sign that it's stable. In the other limit, if its carbon can also become graphite with no barrier, which may be too easy, the precursor alone first goes on depositing at 650 °C in rev-vdW-DF2. Only bare C atoms and chains become graphite, so any other fragments can jam the face, and delay that by over 100 K. Near or below the simulated amounts of O*, DFT's layers rebuild the face or react, so their saturation is unsure, and a real face may go on reacting.", "rev-vdW-DF2": 923.0}, {"member": "C54-TiSi₂(131)", "note": "Any metal from the precursor by itself grows at this compound face's rates, though it would soon cover the face, so such growth may be false. The precursor's carbon has no sink in the model's main runs, so any that stays shuts the face, and limits the growth by assumption. A lack of deposition by the precursor alone, or a window's upper end, is therefore no sign that it's stable. In the other limit, if its carbon can also become graphite with no barrier, which may be too easy, the precursor alone first goes on depositing at 300 °C in rev-vdW-DF2. Only bare C atoms and chains become graphite, so any other fragments can jam the face, and delay that by over 100 K.", "rev-vdW-DF2": 573.0, "r²SCAN+rVV10": 723.0, "optB88-vdW": 548.0, "RPBE": 523.0}, {"member": "Ti₅Si₃(0001)", "note": "No temperature can be given in rev-vdW-DF2, r²SCAN+rVV10, optB88-vdW and RPBE. The precursor's carbon has no sink in the model's main runs, so any that stays shuts the face, and limits the growth by assumption. A lack of deposition by the precursor alone, or a window's upper end, is therefore no sign that it's stable. In the other limit, if its carbon can also become graphite with no barrier, which may be too easy, the precursor alone still stops up to 650 °C in rev-vdW-DF2. Other residues, or fragments that don't reach bare C, can still shut the face, so that is no sign of stability either."}], "agreement": {"margin": 25.0, "all methods but RPBE": {"on_each_member's_sign": {"agree": 2, "disagree": 0}, "on_each_pair's_order": {"agree": 1, "disagree": 0}}, "all methods": {"on_each_member's_sign": {"agree": 2, "disagree": 0}, "on_each_pair's_order": {"agree": 1, "disagree": 0}}, "r²SCAN+rVV10 against rev-vdW-DF2": {"on_each_member's_sign": {"agree": 2, "disagree": 0}, "on_each_pair's_order": {"agree": 1, "disagree": 0}, "mean_difference": 100.0, "mean_absolute_difference_as_percent_of_the_mean_size": 19.1, "mean_absolute_difference_in_changes_between_members_as_percent_of_their_mean_size": 100.0}, "optB88-vdW against rev-vdW-DF2": {"on_each_member's_sign": {"agree": 2, "disagree": 0}, "on_each_pair's_order": {"agree": 1, "disagree": 0}, "mean_difference": 0.0, "mean_absolute_difference_as_percent_of_the_mean_size": 4.8, "mean_absolute_difference_in_changes_between_members_as_percent_of_their_mean_size": 50.0}}}, {"quantity": "the width of the film's window of self-limited growth up to 400 °C, in K (25 for each temperature in it)", "methods_and_checks": ["Our own mean-field simulations of thermal ALD on one face of the film, every 25 °C from 50 to 650 °C, with rate constants from plane-wave DFT: rev-vdW-DF2's structures and vibrations, and each functional's single points. Doses are 10 Pa of the precursor for 2 s and 100 Pa of each co-reactant for 10 s. optB88-vdW is close kin to rev-vdW-DF2, and RPBE has no dispersion, which can give a molecule a false barrier to landing. The model has only the film's own surface and buries free carbon only where a quantity says so, so it can miss the decomposition that ends a real window. It assumes that by-products never return, so that an uphill cycle can run, that a dose of Si or B limits itself, and that just one layer of a compound film can react in a cycle, and mixes freely. It also assumes that H and a co-reactant's own species don't crowd the precursor's, though in DFT's layers they do. Many windows rest on that, so a note gives rev-vdW-DF2's value with shared crowding where it differs. Each cycle has its own list of steps, whose choice can change a carbon-bearing precursor's growth hundreds of times, and decide whether there is any. A full layer can jam, since a step's products need their whole size in it, which can give a false lack of growth. Growth can be very sensitive to those sizes: making one residue 7% smaller cut one cycle's a hundredfold, and giving fragments that differ only in H their own sizes, in place of one, moved some onsets by over 200 K, in several functionals alike. Growth counts as the film's where it's near its composition, the precursor doesn't go on depositing with its residues, and no one foreign solid stays favoured, with over one atom a nm² of its foreign elements on the face, through all the doses (in unlimited growth, the precursor's) of the last cycle, or of most of the last ones where they swing. One usually is after some dose, so a real film may be impure. Growth doesn't count as self-limited where a longer dose of the precursor, or of a co-reactant with Al or Zn, was found to raise the deposit steeply, to several layers. All four functionals put every checked deposition from a halide, a carbonyl or RuO4 too far uphill, by about half of its enthalpy's mean size, so a lack of growth, or etching, may be false even where they agree. This model missed our pass mark against published processes (70% of each outcome right, and temperatures within 50 K, better than guessing their median and 75% in order). So did an earlier version, whose cases guided its changes. It ran at its own doses, on flat faces, and is fitted to no case, but wasn't built blind to any. Growth counted, self-limited or not, at any temperature that the paper tried, unless one foreign solid stayed favoured. The figures are rev-vdW-DF2's. Its new cases are too few for a pass. Of 6 processes that grew the metal, it grew it in 3, but all of those are just old cases with one more dose. In 6 that grew an oxide or a nitride, it grew no metal, but nothing else either. For 7 precursors, its temperatures of decomposition were a mean 219 K from the published ones (42% of the absolute temperature; +162 K with its sign), or 120 K (23%; +40 K) if their carbon can become graphite, against 85 K for guessing their median. Many of the published ones are only upper bounds, and one is disputed. On the old cases, which are no test of the changes, it grew the metal in 19 of the 24 that did (RPBE in 4, and rev-vdW-DF2 in 2 if every adsorbate crowds every other), and wrongly in 3 of the 11 that didn't. It was off by 78 K (16%; +58 K) in 18 lowest reported temperatures of growth, against 47 K for guessing, and by 267 K (50%; +255 K) in 8 of decomposition, or 126 K (24%; +37 K) with graphite, against 86 K. Temperatures outside 50 to 650 °C count as those ends, and without graphite 9 of the 15 precursors didn't decompose below 650 °C. Most of the processes that grew the metal burn the ligands of Ru, Rh or Ir, and none confirms the model's growth from a chloride, or of a silicide or an aluminide. The model also missed our pass mark on published processes for Co, Cu, Ni, Pt, W and four nitrides, with no silicide or aluminide among them. They were listed beforehand, but the model was then changed after runs on closely related cycles, and a few weren't calculated. In rev-vdW-DF2 it grew the metal in 13 of 15 that did (7 if every adsorbate crowds every other, and 4 in RPBE), though two of those were only a Cu precursor's own decomposition. The count stayed at 13 until more of nitrogen's steps were added, which made it 14, but that came after these results had been seen, so the gain is no test. It grew the metal in just 2 of 12 more that had been set aside as poorer tests. It grew a conducting nitride in 2 of 10 that did, and only from 450 °C. Of 28 that gave an oxide, another nitride or nothing, it wrongly grew the conductor in 11 (4 with that crowding), and nothing in 14. With O₂ or O₃ as the only co-reactant, all 12 processes of Co, Cu, Ni and W really gave oxides, but it gave the metal in 7. It was off by a mean 122 K (23% of the absolute temperature; +89 K with its sign) in 11 lowest reported temperatures of growth, most of all on the nitrides, against 79 K for guessing their median. In 11 temperatures of decomposition, many only bounds and none on Cu or Ni, it was off by 264 K (51%; +264 K), or 135 K (26%; +84 K) with graphite, against 66 K. Those figures count as 650 °C the 2 that didn't grow below that, and the 7 that didn't decompose (1 with graphite)."], "members": [{"member": "C49-TiSi₂(021)", "note": "Any metal from the precursor by itself grows at this compound face's rates, though it would soon cover the face, so such growth may be false. The precursor's carbon has no sink in the model's main runs, so any that stays shuts the face, and limits the growth by assumption. A lack of deposition by the precursor alone, or a window's upper end, is therefore no sign that it's stable. In the other limit, if its carbon can also become graphite with no barrier, which may be too easy, the precursor alone first goes on depositing at 200 °C in rev-vdW-DF2. Only bare C atoms and chains become graphite, so any other fragments can jam the face, and delay that by over 100 K.", "rev-vdW-DF2": 0.0, "r²SCAN+rVV10": 0.0, "optB88-vdW": 0.0, "RPBE": 0.0}, {"member": "C54-TiSi₂(111)", "note": "The precursor's carbon has no sink in the model's main runs, so any that stays shuts the face, and limits the growth by assumption. A lack of deposition by the precursor alone, or a window's upper end, is therefore no sign that it's stable. In the other limit, if its carbon can also become graphite with no barrier, which may be too easy, the precursor alone first goes on depositing at 650 °C in rev-vdW-DF2. Only bare C atoms and chains become graphite, so any other fragments can jam the face, and delay that by over 100 K. Near or below the simulated amounts of O* and Si*, DFT's layers rebuild the face or react, so their saturation is unsure, and a real face may go on reacting.", "rev-vdW-DF2": 0.0, "r²SCAN+rVV10": 0.0, "optB88-vdW": 0.0, "RPBE": 0.0}, {"member": "C54-TiSi₂(131)", "note": "Any metal from the precursor by itself grows at this compound face's rates, though it would soon cover the face, so such growth may be false. The precursor's carbon has no sink in the model's main runs, so any that stays shuts the face, and limits the growth by assumption. A lack of deposition by the precursor alone, or a window's upper end, is therefore no sign that it's stable. In the other limit, if its carbon can also become graphite with no barrier, which may be too easy, the precursor alone first goes on depositing at 300 °C in rev-vdW-DF2. Only bare C atoms and chains become graphite, so any other fragments can jam the face, and delay that by over 100 K. Near or below the simulated amounts of Si*, DFT's layers rebuild the face or react, so their saturation is unsure, and a real face may go on reacting.", "rev-vdW-DF2": 0.0, "r²SCAN+rVV10": 0.0, "optB88-vdW": 0.0, "RPBE": 0.0}, {"member": "Ti₅Si₃(0001)", "note": "The precursor's carbon has no sink in the model's main runs, so any that stays shuts the face, and limits the growth by assumption. A lack of deposition by the precursor alone, or a window's upper end, is therefore no sign that it's stable. In the other limit, if its carbon can also become graphite with no barrier, which may be too easy, the precursor alone still stops up to 650 °C in rev-vdW-DF2. Other residues, or fragments that don't reach bare C, can still shut the face, so that is no sign of stability either.", "rev-vdW-DF2": 0.0, "r²SCAN+rVV10": 0.0, "optB88-vdW": 0.0, "RPBE": 0.0}], "agreement": {"margin": 25.0, "all methods but RPBE": {"on_each_member's_sign": {"agree": 0, "disagree": 0, "too_close_to_tell": 4}, "on_each_pair's_order": {"agree": 0, "disagree": 0, "too_close_to_tell": 6}}, "all methods": {"on_each_member's_sign": {"agree": 0, "disagree": 0, "too_close_to_tell": 4}, "on_each_pair's_order": {"agree": 0, "disagree": 0, "too_close_to_tell": 6}}, "r²SCAN+rVV10 against rev-vdW-DF2": {"on_each_member's_sign": {"agree": 0, "disagree": 0, "too_close_to_tell": 4}, "on_each_pair's_order": {"agree": 0, "disagree": 0, "too_close_to_tell": 6}, "mean_difference": 0.0, "mean_absolute_difference_as_percent_of_the_mean_size": null, "mean_absolute_difference_in_changes_between_members_as_percent_of_their_mean_size": null}, "optB88-vdW against rev-vdW-DF2": {"on_each_member's_sign": {"agree": 0, "disagree": 0, "too_close_to_tell": 4}, "on_each_pair's_order": {"agree": 0, "disagree": 0, "too_close_to_tell": 6}, "mean_difference": 0.0, "mean_absolute_difference_as_percent_of_the_mean_size": null, "mean_absolute_difference_in_changes_between_members_as_percent_of_their_mean_size": null}, "RPBE against rev-vdW-DF2": {"on_each_member's_sign": {"agree": 0, "disagree": 0, "too_close_to_tell": 4}, "on_each_pair's_order": {"agree": 0, "disagree": 0, "too_close_to_tell": 6}, "mean_difference": 0.0, "mean_absolute_difference_as_percent_of_the_mean_size": null, "mean_absolute_difference_in_changes_between_members_as_percent_of_their_mean_size": null}}}]}